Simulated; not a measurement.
{"series": "Pairs of O on a site of N with a defect on a site of Al in wurtzite AlN, at the charge -1", "what_changes": "the partner", "about": "These values are gathered from the members' own records, and the series may have further members that aren't given here. A pair of members is compared in the methods that have both. The methods disagree on it if two put it in opposite orders, each by more than any stated margin, and it's otherwise too close to tell if one is within that margin. Signs are counted likewise. A percentage is null where the mean size is within the margin. Agreement between methods doesn't show that they're right.", "quantities": [{"quantity": "the relaxation volume with the Fermi level tied to the valence band's edge, in Å³", "methods_and_checks": ["Plane-wave PAW DFT, from supercells' stresses, with each method on its own lattice. Against measurements, and as a share of their mean size, HSE06 missed the volumes of 12 dopants in Si, Ge, GaAs and diamond by 20% on average, the pressure shifts of 16 levels in Si, Ge, GaAs and InP by 19%, and the traceless dipoles of 6 defects in Si and diamond by 26%, with every clear sign right. Most of those levels' shifts are largely the band's own. No other host was checked, and so no oxide or nitride."], "members": [{"member": "B on a site of Al", "HSE06": -3.0, "DD-r²SCAN": -2.9, "r²SCAN": -2.9}, {"member": "Ga on a site of Al", "HSE06": 6.6, "DD-r²SCAN": 6.3, "r²SCAN": 6.5}, {"member": "Hf on a site of Al", "HSE06": 13.0, "DD-r²SCAN": 12.9, "r²SCAN": 12.9}, {"member": "Li on a site of Al", "HSE06": 1.5, "DD-r²SCAN": 1.4, "r²SCAN": 1.3}, {"member": "Sc on a site of Al", "HSE06": 12.4, "DD-r²SCAN": 12.4, "r²SCAN": 12.4}, {"member": "Si on a site of Al", "HSE06": 3.2, "DD-r²SCAN": 3.2, "r²SCAN": 3.3}, {"member": "Ti on a site of Al", "HSE06": 7.4, "DD-r²SCAN": 7.6, "r²SCAN": 7.0}, {"member": "Y on a site of Al", "HSE06": 17.7, "DD-r²SCAN": 17.7, "r²SCAN": 17.8}, {"member": "Zr on a site of Al", "HSE06": 13.4, "DD-r²SCAN": 13.5, "r²SCAN": 13.6}, {"member": "a vacancy of Al", "HSE06": 2.9, "DD-r²SCAN": 2.7, "r²SCAN": 2.3}], "agreement": {"margin": 0.7, "all methods": {"on_each_member's_sign": {"agree": 10, "disagree": 0}, "on_each_pair's_order": {"agree": 41, "disagree": 0, "too_close_to_tell": 4}}, "DD-r²SCAN against HSE06": {"on_each_member's_sign": {"agree": 10, "disagree": 0}, "on_each_pair's_order": {"agree": 42, "disagree": 0, "too_close_to_tell": 3}, "mean_difference": -0.03, "mean_absolute_difference_as_percent_of_the_mean_size": 1.4, "mean_absolute_difference_in_changes_between_members_as_percent_of_their_mean_size": 2.3}, "r²SCAN against HSE06": {"on_each_member's_sign": {"agree": 10, "disagree": 0}, "on_each_pair's_order": {"agree": 41, "disagree": 0, "too_close_to_tell": 4}, "mean_difference": -0.09, "mean_absolute_difference_as_percent_of_the_mean_size": 2.3, "mean_absolute_difference_in_changes_between_members_as_percent_of_their_mean_size": 3.7}}}]}